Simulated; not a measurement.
{"material": "P4/nmm WO₃(001) on Cmcm Ta₃N₅(110)", "family": "junctions of semiconductors and insulators", "design": {"substrate": "Ta3N5", "film": "WO3", "fit": 1}, "method": "One abrupt interface between two stoichiometric slabs in vacuum, at 0 K, with the film strained to the substrate. Indices are on the axes of each space group's standard setting. Each crystal was relaxed beforehand in r²SCAN+rVV10 in VASP. The learned potential PET-MAD ranked its faces and endings, and with D3 chose the arrangement, and but for magnetic metals and some other magnets set the film's thinning and inner displacements and each slab's far face, which DFT holds as they are. r²SCAN+rVV10 in our DFT code (PAW, 480 eV, dipole correction) relaxed up to 6 Å on each side of the interface, and the same atoms of each slab alone, for up to three pairs of endings. The values are those of the pair with the highest work of separation less the cost of its two cuts, which is the potential's less what the bare slabs gain in DFT. Band edges are those of the unstrained bulk crystals in HSE06, plus any spin–orbit shift from r²SCAN in VASP, lined up by the atoms' potentials in each slab's middle, and followed to the interface along any field there.", "check_against_measurements": {"summary": "The valence offsets were compared with published measurements on 103 pairs, whatever face was measured, and the conduction offsets on 40, many of them derived from measured gaps. They were 0.91 and 0.93 eV off (root mean square). Half of the valence offsets were within 0.38 eV, but 19 missed by over 1 eV, and the worst by 3.9 eV. Sorted afterwards, those with a face that is said to be made neutral by a partly filled plane, or with a warning of a field, did no better than predicting no change, and those with a gap of over 6 eV were about 1.2 eV off. The work and the dipole are unchecked. About a fifth of the library was added after this comparison: most of its magnets, ordered alloys and semimetals, every crystal of over 24 atoms, and those with Pr, Nd or a noble gas.", "properties": {"valence offset": {"bar": "missed, with a mean error in a change of 0.92 eV, against a bar of 0.35 and 1.76 for predicting no change", "least_change_taken_as_resolved": "0.95 eV"}, "conduction offset": {"bar": "missed, with a mean error in a change of 0.70 eV, against a bar of 0.35 and 1.42 for predicting no change", "least_change_taken_as_resolved": "0.95 eV"}}}, "known_limit": "Our DFT code often warns that a k-mesh, which is shifted off Γ, lacks the crystal's symmetry. For 107 bulk crystals with that warning, the HSE06 gaps were within 0.1 eV of VASP's. Its effect on the slabs is untested.", "warnings": ["Nothing tests how far the two crystals would react in time, or whether this interface could be grown. Other faces, endings or oxygen contents can give very different values."], "caution": "Some of these results are doubtful; see the notes after them.", "substrate": {"formula": "Ta3N5", "space_group": "Cmcm", "lattice_lengths_A": [3.874, 10.24, 10.272], "face": "(110)", "cells_in_the_ending": 1, "outer_planes_before_relaxing": "N₃, Ta₃ at 0.6 Å, N₂ at 0.9 Å, N₂ at 1.3 Å", "on_the_relaxed_bare_face": "each element's outermost atom lies at a depth of 0.0 Å for N and 0.5 Å for Ta", "hse06_gap_eV": 2.24, "r2scan_rvv10_gap_without_spin_orbit_coupling_eV": 1.58, "spin_orbit_coupling_included": true, "bare_ionisation_energy_eV": 6.24, "bare_electron_affinity_eV": 4.01}, "film": {"formula": "WO3", "space_group": "P4/nmm", "lattice_lengths_A": [5.302, 5.302, 3.92], "face": "(001)", "cells_in_the_ending": 1, "outer_planes_before_relaxing": "O, WO₄ at 2.0 Å, W at 2.3 Å (the cut goes through a plane of O₂, and leaves it partly filled, with O)", "on_the_relaxed_bare_face": "each element's outermost atom lies at a depth of 0.0 Å for O and 1.7 Å for W", "note": "The lattice lengths are the unstrained crystal's, and the bare levels the strained film's.", "hse06_gap_eV": 1.66, "r2scan_rvv10_gap_without_spin_orbit_coupling_eV": 0.94, "spin_orbit_coupling_included": true, "bare_ionisation_energy_eV": 8.58, "bare_electron_affinity_eV": 6.91}, "fit": "2 cells of WO₃(001) on 1 of Ta₃N₅(110), with [100] along [1-10], in 56.2 Å² and 208 atoms; the film is strained by +3.2% and −3.1% in the plane and +0.5% along its normal", "values": {"valence_offset_eV": -1.9, "conduction_offset_eV": -2.47, "work_of_separation_J_per_m2": 0.67, "shortest_distance_across_A": 2.15, "interface_dipole_eV": 0.43, "alignment": "a broken gap (type III), with the lower conduction edge in WO₃ and the higher valence edge in Ta₃N₅"}, "standard_errors": {"valence_offset_eV": 0.2, "conduction_offset_eV": 0.2, "interface_dipole_eV": 0.2}, "definitions": {"valence_offset_eV": "The film's valence edge less the substrate's.", "conduction_offset_eV": "The film's conduction edge less the substrate's.", "work_of_separation_J_per_m2": "The energy to part the interface into two relaxed slabs, with the film still strained.", "shortest_distance_across_A": "The shortest distance between an atom of the substrate and one of the film.", "interface_dipole_eV": "How far joining raises the film's levels against the substrate's, from where a common vacuum level puts them.", "standard_errors": "Rough allowances for tied endings, a field in a slab, charge in r²SCAN's bands or a semimetal's gap on the k-mesh. They aren't statistical, and leave out the method's own error."}, "search": ["the learned potential PET-MAD, with D3's dispersion, relaxed 32 placings, and has a work of separation of 0.86 J/m² for this one", "Ta₃N₅ ends, before relaxing and in one cell of its face, in N₃, Ta₃ at 0.6 Å, N₂ at 0.9 Å, N₂ at 1.3 Å", "WO₃ ends, before relaxing and in one cell of its face, in O, WO₄ at 2.0 Å, W at 2.3 Å (the cut goes through a plane of O₂, and leaves it partly filled, with O)"], "other_endings": [], "bonding": "shortest distance across 2.15 Å (O–Ta, the film's atom first); contacts within 1.17 times their covalent radii and 0.7 Å of both atoms' shortest: O–Ta 3.6 per nm² at 2.15 Å", "structure": {"cell_A": [[5.474, 0.0, 0.0], [0.0, 10.272, 0.0], [0.0, 0.0, 64.0]], "symbols": "N N N Ta Ta Ta N N N N Ta Ta Ta N N N N N N Ta Ta Ta N N N N Ta Ta Ta N N N N N N Ta Ta Ta N N N N Ta Ta Ta N N N N N N Ta Ta Ta N N N N Ta Ta Ta N N N N N N Ta Ta Ta N N N N Ta Ta Ta N N N N N N Ta Ta Ta N N N N Ta Ta Ta N N N N N N Ta Ta Ta N N N N Ta Ta Ta N N N O W O O O O W O O W O O O O W O O W O O O O W O O W O O O O W O O W O O O O W O O W O O O O W O O W O O O O W O O W O O O O W O O W O O O O W O O W O O O O W O O W O O O O W O O W O O O O W O", "substrate_atoms": 112, "positions_from_the_learned_potential_A": [[0.02, 9.51, 7.43], [0.02, 5.9, 7.43], [0.72, 2.57, 7.73], [0.86, 7.7, 7.96], [1.36, 4.5, 8.15], [1.37, 0.64, 8.15], [2.43, 9.01, 8.27], [2.42, 6.4, 8.27], [3.3, 1.21, 8.63], [3.3, 3.93, 8.63], [4.07, 5.76, 8.91], [4.07, 9.65, 8.91], [4.64, 2.57, 9.18], [5.16, 7.7, 9.46], [0.37, 0.75, 9.72], [0.37, 4.38, 9.72], [3.91, 9.51, 11.02], [3.91, 5.9, 11.02], [4.57, 2.57, 11.28], [4.96, 7.7, 11.48], [0.09, 4.53, 11.71], [0.09, 0.61, 11.71], [0.92, 9.05, 12.06], [0.92, 6.36, 12.06], [1.83, 1.22, 12.33], [1.83, 3.91, 12.33], [2.66, 5.75, 12.64], [2.66, 9.66, 12.64], [3.27, 2.57, 12.87], [3.65, 7.7, 13.02], [4.33, 0.76, 13.28], [4.33, 4.38, 13.28], [2.53, 9.52, 14.67], [2.53, 5.89, 14.67], [3.21, 2.57, 14.92], [3.6, 7.7, 15.07], [4.2, 4.52, 15.3], [4.2, 0.62, 15.3], [5.03, 9.05, 15.61], [5.03, 6.36, 15.61], [0.46, 1.22, 15.95], [0.46, 3.91, 15.95], [1.29, 5.75, 16.27], [1.29, 9.66, 16.27], [1.89, 2.57, 16.5], [2.28, 7.7, 16.64], [2.96, 0.76, 16.9], [2.96, 4.38, 16.9], [1.16, 9.52, 18.29], [1.16, 5.89, 18.29], [1.84, 2.57, 18.55], [2.23, 7.7, 18.69], [2.83, 4.52, 18.92], [2.83, 0.62, 18.92], [3.66, 9.05, 19.24], [3.66, 6.36, 19.24], [4.56, 1.22, 19.58], [4.56, 3.91, 19.58], [5.39, 5.75, 19.89], [5.39, 9.66, 19.89], [0.52, 2.57, 20.12], [0.91, 7.7, 20.26], [1.59, 0.76, 20.52], [1.59, 4.38, 20.52], [5.26, 9.52, 21.91], [5.26, 5.89, 21.91], [0.47, 2.57, 22.17], [0.86, 7.7, 22.32], [1.46, 4.52, 22.55], [1.46, 0.62, 22.55], [2.29, 9.05, 22.86], [2.29, 6.36, 22.86], [3.19, 1.22, 23.2], [3.19, 3.91, 23.2], [4.02, 5.75, 23.51], [4.02, 9.66, 23.51], [4.63, 2.57, 23.74], [5.01, 7.7, 23.89], [0.22, 0.76, 24.15], [0.22, 4.38, 24.15], [3.89, 9.52, 25.54], [3.89, 5.89, 25.54], [4.58, 2.57, 25.79], [4.96, 7.7, 25.94], [0.09, 4.52, 26.17], [0.09, 0.62, 26.17], [0.92, 9.05, 26.46], [0.92, 6.36, 26.46], [1.81, 1.23, 26.76], [1.81, 3.91, 26.76], [2.66, 5.77, 27.16], [2.66, 9.64, 27.16], [3.24, 2.57, 27.3], [3.62, 7.71, 27.51], [4.29, 0.74, 27.75], [4.3, 4.39, 27.75], [2.45, 9.53, 29.14], [2.45, 5.89, 29.14], [3.11, 2.57, 29.29], [3.52, 7.7, 29.68], [4.16, 4.53, 29.86], [4.16, 0.6, 29.86], [4.95, 9.05, 30.2], [4.95, 6.35, 30.18], [0.4, 1.25, 30.35], [0.39, 3.88, 30.37], [1.31, 5.74, 30.76], [1.3, 9.67, 30.77], [1.94, 2.57, 30.78], [2.06, 7.71, 31.07], [2.82, 0.84, 31.34], [2.82, 4.3, 31.35], [3.43, 2.59, 56.57], [3.45, 2.6, 54.89], [2.04, 3.9, 54.62], [4.84, 3.89, 54.62], [4.82, 1.28, 54.61], [2.02, 1.31, 54.61], [0.71, 5.17, 54.2], [3.43, 2.6, 52.5], [0.7, 5.16, 52.49], [3.43, 2.59, 50.75], [2.07, 3.88, 50.49], [4.8, 3.88, 50.49], [4.8, 1.31, 50.48], [2.06, 1.32, 50.49], [0.7, 5.16, 50.22], [3.43, 2.59, 48.56], [0.7, 5.16, 48.47], [3.43, 2.59, 46.81], [2.07, 3.88, 46.55], [4.8, 3.88, 46.55], [4.8, 1.31, 46.54], [2.06, 1.32, 46.55], [0.7, 5.16, 46.28], [3.43, 2.59, 44.62], [0.7, 5.16, 44.53], [3.43, 2.59, 42.87], [2.07, 3.88, 42.61], [4.8, 3.88, 42.61], [4.8, 1.31, 42.6], [2.06, 1.32, 42.61], [0.7, 5.16, 42.34], [3.43, 2.59, 40.68], [0.7, 5.16, 40.59], [3.43, 2.59, 38.93], [2.07, 3.88, 38.67], [4.8, 3.88, 38.67], [4.8, 1.31, 38.66], [2.06, 1.32, 38.67], [0.7, 5.17, 38.42], [3.44, 2.59, 36.66], [0.69, 5.13, 36.63], [3.43, 2.59, 34.94], [2.08, 3.87, 34.56], [4.78, 3.86, 34.54], [4.77, 1.32, 34.53], [2.07, 1.33, 34.54], [0.69, 5.19, 34.49], [0.75, 5.47, 32.76], [3.43, 7.73, 56.57], [3.45, 7.73, 54.89], [2.04, 9.04, 54.62], [4.84, 9.03, 54.62], [4.82, 6.42, 54.61], [2.02, 6.44, 54.61], [0.71, 0.03, 54.2], [3.43, 7.73, 52.5], [0.7, 0.02, 52.49], [3.43, 7.73, 50.75], [2.07, 9.02, 50.49], [4.8, 9.01, 50.49], [4.8, 6.44, 50.48], [2.06, 6.45, 50.49], [0.7, 0.03, 50.22], [3.43, 7.73, 48.56], [0.7, 0.03, 48.47], [3.43, 7.73, 46.81], [2.07, 9.02, 46.55], [4.8, 9.01, 46.55], [4.8, 6.44, 46.54], [2.06, 6.45, 46.55], [0.7, 0.03, 46.28], [3.43, 7.73, 44.62], [0.7, 0.03, 44.53], [3.43, 7.73, 42.87], [2.07, 9.02, 42.61], [4.8, 9.01, 42.61], [4.8, 6.44, 42.6], [2.06, 6.45, 42.61], [0.7, 0.03, 42.34], [3.43, 7.73, 40.68], [0.7, 0.03, 40.59], [3.43, 7.73, 38.93], [2.07, 9.02, 38.67], [4.8, 9.01, 38.67], [4.8, 6.44, 38.66], [2.06, 6.45, 38.67], [0.7, 0.02, 38.42], [3.46, 7.72, 36.83], [0.69, 0.07, 36.63], [3.43, 7.73, 35.12], [2.1, 9.01, 34.79], [4.76, 9.0, 34.74], [4.76, 6.46, 34.73], [2.09, 6.46, 34.78], [0.69, 10.27, 34.49], [0.75, 9.97, 32.76]], "relaxed_positions_A": [[0.02, 9.51, 7.43], [0.02, 5.9, 7.43], [0.72, 2.57, 7.73], [0.86, 7.7, 7.96], [1.36, 4.5, 8.15], [1.37, 0.64, 8.15], [2.43, 9.01, 8.27], [2.42, 6.4, 8.27], [3.3, 1.21, 8.63], [3.3, 3.93, 8.63], [4.07, 5.76, 8.91], [4.07, 9.65, 8.91], [4.64, 2.57, 9.18], [5.16, 7.7, 9.46], [0.37, 0.75, 9.72], [0.37, 4.38, 9.72], [3.91, 9.51, 11.02], [3.91, 5.9, 11.02], [4.57, 2.57, 11.28], [4.96, 7.7, 11.48], [0.09, 4.53, 11.71], [0.09, 0.61, 11.71], [0.92, 9.05, 12.06], [0.92, 6.36, 12.06], [1.83, 1.22, 12.33], [1.83, 3.91, 12.33], [2.66, 5.75, 12.64], [2.66, 9.66, 12.64], [3.27, 2.57, 12.87], [3.65, 7.7, 13.02], [4.33, 0.76, 13.28], [4.33, 4.38, 13.28], [2.53, 9.52, 14.67], [2.53, 5.89, 14.67], [3.21, 2.57, 14.92], [3.6, 7.7, 15.07], [4.2, 4.52, 15.3], [4.2, 0.62, 15.3], [5.03, 9.05, 15.61], [5.03, 6.36, 15.61], [0.46, 1.22, 15.95], [0.46, 3.91, 15.95], [1.29, 5.75, 16.27], [1.29, 9.66, 16.27], [1.89, 2.57, 16.5], [2.28, 7.7, 16.64], [2.96, 0.76, 16.9], [2.96, 4.38, 16.9], [1.16, 9.52, 18.29], [1.16, 5.89, 18.29], [1.84, 2.57, 18.55], [2.23, 7.7, 18.69], [2.83, 4.52, 18.92], [2.83, 0.62, 18.92], [3.66, 9.05, 19.24], [3.66, 6.36, 19.24], [4.56, 1.22, 19.58], [4.56, 3.91, 19.58], [5.39, 5.75, 19.89], [5.39, 9.66, 19.89], [0.52, 2.57, 20.12], [0.91, 7.7, 20.26], [1.59, 0.76, 20.52], [1.59, 4.38, 20.52], [5.26, 9.52, 21.91], [5.26, 5.89, 21.91], [0.47, 2.57, 22.17], [0.86, 7.7, 22.32], [1.46, 4.52, 22.55], [1.46, 0.62, 22.55], [2.29, 9.05, 22.86], [2.29, 6.36, 22.86], [3.19, 1.22, 23.2], [3.19, 3.91, 23.2], [4.02, 5.75, 23.51], [4.02, 9.66, 23.51], [4.63, 2.57, 23.74], [5.01, 7.7, 23.89], [0.22, 0.76, 24.15], [0.22, 4.38, 24.15], [3.89, 9.52, 25.54], [3.89, 5.89, 25.54], [4.58, 2.57, 25.79], [4.96, 7.7, 25.94], [0.09, 4.52, 26.17], [0.09, 0.62, 26.17], [0.92, 9.05, 26.47], [0.92, 6.36, 26.47], [1.82, 1.22, 26.79], [1.82, 3.92, 26.79], [2.66, 5.76, 27.13], [2.66, 9.65, 27.13], [3.25, 2.57, 27.3], [3.64, 7.7, 27.53], [4.31, 0.75, 27.77], [4.31, 4.39, 27.77], [2.45, 9.52, 29.15], [2.45, 5.89, 29.15], [3.16, 2.57, 29.31], [3.54, 7.7, 29.63], [4.19, 4.54, 29.84], [4.19, 0.6, 29.84], [4.98, 9.05, 30.19], [4.98, 6.36, 30.19], [0.42, 1.25, 30.38], [0.42, 3.89, 30.38], [1.34, 5.78, 30.76], [1.35, 9.63, 30.76], [1.97, 2.57, 30.79], [2.09, 7.71, 31.09], [2.84, 0.83, 31.35], [2.84, 4.31, 31.35], [3.4, 2.59, 56.64], [3.41, 2.59, 54.96], [2.01, 3.9, 54.69], [4.81, 3.88, 54.69], [4.79, 1.27, 54.68], [1.99, 1.3, 54.68], [0.67, 5.16, 54.27], [3.4, 2.59, 52.57], [0.67, 5.15, 52.56], [3.4, 2.59, 50.82], [2.04, 3.87, 50.56], [4.77, 3.87, 50.56], [4.77, 1.3, 50.56], [2.03, 1.31, 50.56], [0.67, 5.16, 50.29], [3.4, 2.59, 48.63], [0.67, 5.16, 48.54], [3.4, 2.59, 46.88], [2.04, 3.87, 46.62], [4.77, 3.87, 46.62], [4.77, 1.3, 46.61], [2.03, 1.31, 46.62], [0.67, 5.16, 46.35], [3.4, 2.59, 44.69], [0.67, 5.16, 44.6], [3.4, 2.59, 42.94], [2.04, 3.87, 42.68], [4.77, 3.87, 42.68], [4.77, 1.3, 42.67], [2.03, 1.31, 42.68], [0.67, 5.16, 42.41], [3.4, 2.59, 40.75], [0.67, 5.16, 40.66], [3.4, 2.59, 39.0], [2.04, 3.87, 38.74], [4.77, 3.87, 38.74], [4.77, 1.3, 38.73], [2.03, 1.31, 38.74], [0.67, 5.16, 38.46], [3.41, 2.58, 36.75], [0.66, 5.12, 36.7], [3.4, 2.59, 35.03], [2.05, 3.86, 34.62], [4.75, 3.86, 34.61], [4.74, 1.31, 34.6], [2.04, 1.32, 34.61], [0.66, 5.18, 34.5], [0.71, 5.42, 32.78], [3.4, 7.72, 56.64], [3.41, 7.73, 54.96], [2.01, 9.03, 54.69], [4.81, 9.02, 54.69], [4.79, 6.41, 54.68], [1.99, 6.44, 54.68], [0.67, 0.02, 54.27], [3.4, 7.73, 52.57], [0.67, 0.02, 52.56], [3.4, 7.72, 50.82], [2.04, 9.01, 50.56], [4.77, 9.01, 50.56], [4.77, 6.43, 50.56], [2.03, 6.44, 50.56], [0.67, 0.02, 50.29], [3.4, 7.72, 48.63], [0.67, 0.02, 48.54], [3.4, 7.72, 46.88], [2.04, 9.01, 46.62], [4.77, 9.01, 46.62], [4.77, 6.43, 46.61], [2.03, 6.44, 46.62], [0.67, 0.02, 46.35], [3.4, 7.72, 44.69], [0.67, 0.02, 44.6], [3.4, 7.72, 42.94], [2.04, 9.01, 42.68], [4.77, 9.01, 42.68], [4.77, 6.43, 42.67], [2.03, 6.44, 42.68], [0.67, 0.02, 42.41], [3.4, 7.72, 40.75], [0.67, 0.02, 40.66], [3.4, 7.72, 39.0], [2.04, 9.01, 38.74], [4.77, 9.01, 38.74], [4.77, 6.43, 38.73], [2.03, 6.44, 38.74], [0.67, 0.02, 38.46], [3.42, 7.72, 36.88], [0.66, 0.05, 36.7], [3.4, 7.72, 35.16], [2.06, 9.0, 34.82], [4.74, 8.99, 34.78], [4.73, 6.45, 34.78], [2.05, 6.45, 34.81], [0.66, 10.26, 34.5], [0.71, 10.01, 32.78]], "largest_force_eV_per_A": 0.02}, "notes_on_the_results": {"warnings": ["The slab of WO₃ carries a field, by which its levels are put 0.13 eV lower at the interface than in its middle. The values are less sure for that.", "WO₃'s bare levels, and so the dipole, are those of its partly filled plane, and may be far from a real surface's. So may the line-up, where the crystals hardly bond.", "In r²SCAN's narrower gaps the two crystals' bands overlap, so charge that passes between them may make the offsets too small."]}, "run_times": ["structure search with the learned potential PET-MAD and D3 (208 atoms): 431 s on 16 vCPUs (Intel Xeon).", "r²SCAN+rVV10 potentials and edges of a bulk crystal in our DFT code, 2 runs (8 to 16 atoms): 6 to 8 s each on 16 vCPUs (AMD EPYC, Intel Xeon).", "HSE06 band edges of a bulk crystal in our DFT code, 2 runs (8 to 16 atoms): 5 to 13 s each on 16 vCPUs (AMD EPYC).", "r²SCAN+rVV10 relaxation of a slab in our DFT code, 3 runs (96 to 208 atoms): 119 to 1,351 s each on 16 vCPUs (AMD EPYC, Intel Xeon).", "r²SCAN+rVV10 single point of a slab in our DFT code, 3 runs (96 to 208 atoms): 31 to 228 s each on 16 vCPUs (AMD EPYC)."]}